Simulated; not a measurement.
{"reaction": "Hf(N(CH3)2)4 + cyclo[NHSiH2NHSiH2] → Hf(NHSiH2NHSiH2N(CH3)2)(N(CH3)2)3", "site": "cyclo[NHSiH2NHSiH2] stands for a silazane ring of two Si. The surface is silicon nitride.", "what": "Exchange, which opens the ring. It breaks Hf–N and Si–N, and makes Hf–N and Si–N.", "about": "In area-selective deposition, unwanted growth often starts at a few sites or flaws of the surface that should stay bare. This is one first reaction at such a site, of a precursor, a fragment of one, an inhibitor, a co-reactant or a by-product. The second reactant is a small molecule that stands for one site of a surface, and its other groups only cap the bonds that would go on into the solid. It's free in the gas, so it lacks the solid's stiffness, crowding and neighbouring sites, and a cap that bends round and binds can set a value or a trend. Each molecule is taken as a monomer, though some dimerise, as many of Al's do. The entropies and rates are those of two free molecules, so they don't give a chance of sticking to a surface. The reaction was listed by rule, so the same pair may react faster in another way, and its molecules may never have been made. A complex may be held by a cap, and needn't be the lowest. Formulas show which atoms were joined at the start, and no multiple bonds.", "method": {"program": "PySCF 2.15.1, in Gaussian basis sets with density fitting. Elements beyond Kr have scalar-relativistic core potentials, and lighter ones no relativity.", "search": "The learned potential OrbMol-v2 searched each molecule's shapes, conformers and spins. It sought the path from random guesses with the bonds half made, and by drawing the free molecules together, and followed each saddle down on both sides. Isomers of one complex are taken to interconvert freely.", "structures": "The lowest few forms of each molecule and the lowest path's saddles were relaxed in ωB97X-D3(BJ), in def2-TZVP with def2-SVP on C and H. So were that path's intermediates, and the reactants' complex and the deepest one where the potential binds them by over 34 kJ/mol, in one whole spin. That functional also gave the harmonic vibrations (by finite differences), the dipoles, the Mayer bond orders and the Hirshfeld charges, whose free atoms are spherical, spin-restricted Hartree–Fock ones.", "energies": "Single points on those structures in def2-TZVPD, with no counterpoise correction. ωB97M-V is the main method, and each molecule has the spin that is lowest in it. Open shells are unrestricted, and so is a singlet saddle, pair's complex or molecule with a partly filled d shell, where ωB97X-D3(BJ) finds that lower. Those states were tested for stability only in that functional, from which the others start. The d⁰ molecules of Cr, Ru and Os were tested too, unless a doubt says otherwise, but are taken as open shells only where all four functionals prefer that by 8 kJ/mol or more, since exact exchange favours it. Other singlet molecules are restricted and untested. r²SCAN has no exact exchange, and usually puts barriers too low. Spin–orbit coupling is left out, but for the levels of free O, OH and halogen atoms, which are from separate first-order PBE0 runs in our DFT code.", "thermal_terms": "Ideal gases at 1 bar, of rigid rotors with unscaled harmonic vibrations, each in one conformer. The entropy of modes under about 100 cm⁻¹ is damped by Grimme's formula. All the methods share these terms.", "rates": "Transition-state theory from the free reactants over each saddle, with Eckart's tunnelling. That is in series with their meeting, as hard spheres 5 Å across, and with the products' parting, by detailed balance with such a meeting (or for a single product, with its falling apart at kT/h). They're forward rates, in the limit of high pressure, with any complex in a steady state. An error of 10 kJ/mol changes one eightfold at 300 °C. The shared entropies' error can be tenfold too, and isn't in the spread."}, "known_errors": ["Against measurements on small molecules, ωB97M-V missed three of our five marks. Its reaction enthalpies are off by 7 kJ/mol on average (8%) in 27 cases with no transition metal, which passed, and by 20 (24%) in 14 with one, which missed. Its 16 rates of abstraction are off threefold on average, which passed. Its 12 other rates are off twentyfold, and their changes between like cases by 106%, which missed. The worst are its only two of transition metals: Ti(NMe2)4 with NH3 is ten million times too slow, for no known reason, and Fe(CO)4 with H2, which changes spin, 20,000 times too fast. Its 20 activation energies are off by 7 kJ/mol (42%), which missed. In that order CCSD(T), which lacks that Ti case, is off by 6%, 16%, elevenfold, eightfold and 21%. Four more cases have no calculated rate. Nearly all the rates are of silanes and germanes, and none is of Mo, W, Ru, Rh or Ir, nor of an exchange between centres, a silylation, an addition to an oxo or a transfer of O.", "In 47 random cases with a rate, most of them small, a separate search from other random starts gave one over ten times higher in 1 (2%), by 300,000 times, and over ten times lower in 2.", "DFT refines only the potential's lowest saddle for a stage, unless that fails. ", "No site's model was checked against a measurement on a surface. So a small difference between two sites may be chance."], "molecules": {"Hf(N(CH3)2)4": {"spin": "singlet", "reacting_bonds": ["Hf–N 2.05 Å, order 1.04"], "charges_e": ["Hf +0.70"], "dipole_D": 0.01, "symmetry_number": 2}, "cyclo[NHSiH2NHSiH2]": {"spin": "singlet", "reacting_bonds": ["Si–N 1.73 Å, order 1.05"], "charges_e": ["Si +0.42"], "dipole_D": 0.0, "symmetry_number": 4}, "Hf(NHSiH2NHSiH2N(CH3)2)(N(CH3)2)3": {"spin": "singlet", "reacting_bonds": ["Hf–N 2.12 Å, order 0.95", "Si–N 1.78 Å, order 0.90"], "charges_e": ["Hf +0.68", "Si +0.40"], "dipole_D": 2.86, "symmetry_number": 1}}, "the_parted_bond_in_the_product": "Hf–N 2.54 Å, order 0.23", "reaction_enthalpy_at_298_K_kJ_mol": {"ωB97M-V": -141.1, "PW6B95-D3(BJ)": -130.4, "PBE0-D3(BJ)": -130.8, "r²SCAN-D4": -132.1, "range": "10.7 kJ/mol, 8% of their mean size", "signs": "agree"}, "of_which_zero_point_kJ_mol": 13.6, "reaction_entropy_at_298_K_J_mol_K": -207.8, "ωB97M-V_reaction_free_energy_at_1_bar_kJ_mol": {"100 °C": -64.0, "200 °C": -44.0, "300 °C": -24.5, "400 °C": -5.2}, "paths": [{"whole_spin": "singlet", "tries": 124, "path": "The lowest found. A lower one may exist.", "stages": [{"no_barrier": "On the potential the free reactants can fall together into an intermediate with both the old and the new bonds with no barrier. ωB97X-D3(BJ) single points at 25 places on that approach, from +7 to -115 kJ/mol over those molecules in their lowest spins, show none over 4 kJ/mol, though one between two of them wouldn't show, and that functional and basis tend to bind more than ωB97M-V does."}, {"saddle_between": "an intermediate with both the old and the new bonds and the product, by descents on the potential, whose saddle is like this one", "imaginary_mode_cm-1": "97i", "enthalpy_over_the_free_reactants_at_298_K_kJ_mol": {"ωB97M-V": -78.6, "PW6B95-D3(BJ)": -79.9, "PBE0-D3(BJ)": -76.4, "r²SCAN-D4": -71.8, "range": "8.1 kJ/mol, 11% of their mean size", "signs": "agree"}, "of_which_zero_point_kJ_mol": 15.4, "entropy_at_298_K_J_mol_K": -227.3, "parting": ["Hf–N 2.29 Å, order 0.48", "Si–N 1.89 Å, order 0.73"], "forming": ["Hf–N 2.34 Å, order 0.42", "Si–N 1.97 Å, order 0.62"], "charge_on_the_first_reactants_atoms_e": 0.16, "structure_Å": "Hf 0.00 0.00 0.00; C 1.52 0.58 2.68; H 0.58 0.15 3.07; H 2.25 -0.24 2.59; H 1.90 1.28 3.44; N 1.32 1.26 1.39; C 2.61 1.75 0.91; H 3.35 0.93 0.86; H 3.00 2.54 1.57; H 2.51 2.17 -0.10; C -2.13 0.63 -2.24; H -2.81 1.50 -2.26; H -1.95 0.33 -3.29; H -2.65 -0.20 -1.74; N -0.89 0.93 -1.56; C -0.17 2.05 -2.14; H 0.79 2.21 -1.63; H 0.05 1.89 -3.21; H -0.74 3.00 -2.05; C 2.72 -1.52 -0.18; H 2.82 -2.57 -0.50; H 2.51 -1.53 0.91; H 3.71 -1.04 -0.32; N 1.67 -0.83 -0.90; C 1.93 -0.84 -2.32; H 1.11 -0.35 -2.87; H 2.02 -1.87 -2.72; H 2.88 -0.31 -2.58; C -2.39 -1.70 0.98; H -2.83 -0.70 0.88; H -2.99 -2.39 0.34; H -2.53 -2.03 2.03; N -0.99 -1.70 0.58; C -0.46 -3.05 0.57; H 0.59 -3.05 0.24; H -1.02 -3.71 -0.11; H -0.50 -3.52 1.58; N -1.56 3.56 1.15; H -1.64 4.46 0.71; Si -2.62 2.24 1.27; H -3.42 1.89 0.07; H -3.56 2.19 2.43; N -1.23 1.22 1.58; H -1.25 0.67 2.43; Si -0.03 2.69 1.56; H 0.79 3.45 0.56; H 0.34 3.06 2.95"}], "lowest_complexes_found": [{"what": "an intermediate with both the old and the new bonds", "enthalpy_over_the_free_reactants_at_298_K_kJ_mol": {"ωB97M-V": -80.4, "PW6B95-D3(BJ)": -86.5, "PBE0-D3(BJ)": -77.5, "r²SCAN-D4": -72.4, "range": "14.1 kJ/mol, 18% of their mean size", "signs": "agree"}, "entropy_at_298_K_J_mol_K": -222.0, "parting": ["Hf–N 2.30 Å, order 0.46", "Si–N 1.81 Å, order 0.85"], "forming": ["Hf–N 2.42 Å, order 0.35", "Si–N 1.96 Å, order 0.70"], "other_bonds_between_the_two": ["Hf–Si 2.85 Å, order 0.20", "Hf–H 2.37 Å, order 0.17"], "charge_on_the_first_reactants_atoms_e": 0.06}, {"what": "the reactants' complex", "enthalpy_over_the_free_reactants_at_298_K_kJ_mol": {"ωB97M-V": -65.0, "PW6B95-D3(BJ)": -71.7, "PBE0-D3(BJ)": -67.3, "r²SCAN-D4": -63.0, "range": "8.7 kJ/mol, 13% of their mean size", "signs": "agree"}, "entropy_at_298_K_J_mol_K": -210.8, "parting": ["Hf–N 2.33 Å, order 0.40", "Si–N 1.73 Å, order 1.15"], "forming": ["Hf–N 4.18 Å, order 0.00", "Si–N 1.82 Å, order 0.82"], "other_bonds_between_the_two": ["Hf–Si 2.78 Å, order 0.35", "Hf–H 2.03 Å, order 0.40", "Hf–H 2.33 Å, order 0.19"], "charge_on_the_first_reactants_atoms_e": 0.11}]}], "rates": {"°C": [100, 200, 300, 400], "log10_rate_constant_cm3_per_molecule_and_s": {"ωB97M-V": [-9.6, -9.7, -10.5, -11.4], "PW6B95-D3(BJ)": [-9.6, -9.7, -10.4, -11.3], "PBE0-D3(BJ)": [-9.6, -9.8, -10.7, -11.5], "r²SCAN-D4": [-9.6, -10.1, -11.1, -11.9], "range": [0.0, 0.4, 0.7, 0.6]}, "ωB97M-V_log10_chance_per_collision": [0.0, -0.2, -1.0, -1.9], "ωB97M-V_limited_at_300_°C_by": "a saddle", "ωB97M-V_tunnelling_factor_at_the_highest_saddle": [1.0, 1.0, 1.0, 1.0]}, "doubts": ["Some of these results are doubtful; see the notes after them."], "notes_on_the_results": {"doubts": ["In the product the new group has bent back and binds the metal again (Hf–N 2.54 Å, order 0.23), which lowers its enthalpy and entropy. A surface may not allow that, unless it's by a neighbouring group of the site itself.", "cyclo[NHSiH2NHSiH2] has an imaginary mode, of 164i cm⁻¹, which is counted as real. A lower structure may lie near.", "Its highest saddle lies below the free reactants in electronic energy, where transition-state theory overstates the rate.", "In the product the parted bond is only 0.49 Å longer than it was, so some of it remains, as a bridge or as in a σ complex."]}, "run_times": ["search over shapes, conformers and spins, with the learned potential OrbMol-v2, 2 runs (37 to 47 atoms): 169 to 507 s each on 16 vCPUs (AMD EPYC).", "ωB97X-D3(BJ) relaxations and vibrations, and single points in four functionals, in PySCF (37 atoms): 4,979 s on 16 vCPUs (Intel Xeon).", "search over shapes, conformers and spins, with the learned potential OrbMol-v2 (10 atoms): 28 s on 4 vCPUs (AMD EPYC).", "ωB97X-D3(BJ) relaxations and vibrations, and single points in four functionals, in PySCF (10 atoms): 187 s on 8 vCPUs (AMD EPYC).", "ωB97X-D3(BJ) relaxations and vibrations, and single points in four functionals, in PySCF (47 atoms): 19,491 s on 32 vCPUs (AMD EPYC).", "search for a reaction's path, with the learned potential OrbMol-v2 (47 atoms): 5,503 s on 16 vCPUs (AMD EPYC).", "ωB97X-D3(BJ) single points along a path, in PySCF (47 atoms): 1,782 s on 32 vCPUs (AMD EPYC).", "ωB97X-D3(BJ) saddle search and vibrations, and single points in four functionals, in PySCF (47 atoms): 15,063 s on 32 vCPUs (AMD EPYC).", "ωB97X-D3(BJ) relaxation of a complex, its vibrations, and single points in four functionals, in PySCF, 2 runs (47 atoms): 11,601 to 18,214 s each on 32 vCPUs (AMD EPYC, Intel Xeon)."]}